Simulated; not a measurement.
{"reaction": "TaCl5 + GeH4 → TaHCl4 + GeH3Cl", "what": "Exchange of ligands in the gas: Cl on Ta changes places with H on the Ge of GeH4.", "about": "One reaction of two uncharged molecules in the gas. The first is a precursor for atomic layer or chemical vapour deposition, a fragment of one or the product of its earlier exchanges, and the other a co-reactant, etchant, by-product or radical that it may meet. Such reactions run where doses overlap, and are only analogues of those on a surface. The reaction was listed by rule, so the same pair may react faster in another way, and its molecules may never have been made. Each is taken as a monomer, though some, such as BH3 and many of Al's, dimerise. Formulas show which atoms are joined, and no multiple bonds.", "method": {"program": "PySCF 2.15.1, in Gaussian basis sets with density fitting. Elements beyond Kr have scalar-relativistic core potentials, and lighter ones no relativity.", "search": "The learned potential OrbMol-v2 searched each molecule's shapes, conformers and spins. It sought the path from random guesses with the bonds half made, and by drawing the free molecules together, and followed each saddle down on both sides. Isomers of one complex are taken to interconvert freely.", "structures": "The lowest few forms of each molecule and the lowest path's saddles were relaxed in ωB97X-D3(BJ), in def2-TZVP with def2-SVP on C and H. So were that path's intermediates, and the reactants' complex and the deepest one where the potential binds them by over 34 kJ/mol, in one whole spin. That functional also gave the harmonic vibrations (by finite differences), the dipoles, the Mayer bond orders and the Hirshfeld charges, whose free atoms are spherical, spin-restricted Hartree–Fock ones.", "energies": "Single points on those structures in def2-TZVPD, with no counterpoise correction. ωB97M-V is the main method, and each molecule has the spin that is lowest in it. Open shells are unrestricted, and so is a singlet saddle, pair's complex or molecule with a partly filled d shell, where ωB97X-D3(BJ) finds that lower. Those states were tested for stability only in that functional, from which the others start. The d⁰ molecules of Cr, Ru and Os were tested too, unless a doubt says otherwise, but are taken as open shells only where all four functionals prefer that by 8 kJ/mol or more, since exact exchange favours it. Other singlet molecules are restricted and untested. r²SCAN has no exact exchange, and usually puts barriers too low. Spin–orbit coupling is left out, but for the levels of free O, OH and halogen atoms, which are from separate first-order PBE0 runs in our DFT code.", "CCSD(T)": "On restricted Hartree–Fock orbitals with a frozen core, in def2-TZVPP, plus MP2's change on going to def2-QZVPP. It isn't extrapolated to a complete basis. Transition metals' outer s and p shells, and the d shells of Ga to Br and In to I, are correlated in these valence bases with no counterpoise correction, which overbinds their saddles and complexes (by up to 26 kJ/mol, or 39%, in a few tests in MP2).", "thermal_terms": "Ideal gases at 1 bar, of rigid rotors with unscaled harmonic vibrations, each in one conformer. The entropy of modes under about 100 cm⁻¹ is damped by Grimme's formula. All the methods share these terms.", "rates": "Transition-state theory from the free reactants over each saddle, with Eckart's tunnelling. That is in series with their meeting, as hard spheres 5 Å across, and with the products' parting, by detailed balance with such a meeting (or for a single product, with its falling apart at kT/h). They're forward rates, in the limit of high pressure, with any complex in a steady state. An error of 10 kJ/mol changes one eightfold at 300 °C. The shared entropies' error can be tenfold too, and isn't in the spread."}, "known_errors": ["Against measurements on small molecules, ωB97M-V missed three of our five marks. Its reaction enthalpies are off by 7 kJ/mol on average (8%) in 27 cases with no transition metal, which passed, and by 20 (24%) in 14 with one, which missed. Its 16 rates of abstraction are off threefold on average, which passed. Its 12 other rates are off twentyfold, and their changes between like cases by 106%, which missed. The worst are its only two of transition metals: Ti(NMe2)4 with NH3 is ten million times too slow, for no known reason, and Fe(CO)4 with H2, which changes spin, 20,000 times too fast. Its 20 activation energies are off by 7 kJ/mol (42%), which missed. In that order CCSD(T), which lacks that Ti case, is off by 6%, 16%, elevenfold, eightfold and 21%. Four more cases have no calculated rate. Nearly all the rates are of silanes and germanes, and none is of Mo, W, Ru, Rh or Ir, nor of an exchange between centres, a silylation, an addition to an oxo or a transfer of O.", "In 47 random cases with a rate, most of them small, a separate search from other random starts gave one over ten times higher in 1 (2%), by 300,000 times, and over ten times lower in 2.", "DFT refines only the potential's lowest saddle for a stage, unless that fails. "], "molecules": {"TaCl5": {"spin": "singlet", "reacting_bonds": ["Ta–Cl 2.27 Å, order 1.22"], "charges_e": ["Ta +0.61"], "dipole_D": 0.0, "symmetry_number": 6}, "GeH4": {"spin": "singlet", "reacting_bonds": ["Ge–H 1.53 Å, order 0.96"], "charges_e": ["Ge +0.24"], "dipole_D": 0.0, "symmetry_number": 12}, "TaHCl4": {"spin": "singlet", "reacting_bonds": ["Ta–H 1.73 Å, order 0.96"], "charges_e": ["Ta +0.58"], "dipole_D": 0.38, "symmetry_number": 2}, "GeH3Cl": {"spin": "singlet", "reacting_bonds": ["Ge–Cl 2.15 Å, order 1.01"], "charges_e": ["Ge +0.33"], "dipole_D": 2.04, "symmetry_number": 3}}, "reaction_enthalpy_at_298_K_kJ_mol": {"ωB97M-V": 50.8, "PW6B95-D3(BJ)": 57.1, "PBE0-D3(BJ)": 55.1, "r²SCAN-D4": 63.0, "CCSD(T)": 57.1, "range": "12.2 kJ/mol, 22% of their mean size", "signs": "agree"}, "of_which_zero_point_kJ_mol": 3.3, "reaction_entropy_at_298_K_J_mol_K": 29.1, "ωB97M-V_reaction_free_energy_at_1_bar_kJ_mol": {"100 °C": 39.7, "200 °C": 36.6, "300 °C": 33.4, "400 °C": 30.2}, "paths": [{"whole_spin": "singlet", "tries": 192, "path": "The lowest found. A lower one may exist.", "stages": [{"saddle_between": "the reactants' complex and the products' complex, by descents in DFT", "imaginary_mode_cm-1": "260i", "enthalpy_over_the_free_reactants_at_298_K_kJ_mol": {"ωB97M-V": 86.7, "PW6B95-D3(BJ)": 83.0, "PBE0-D3(BJ)": 82.4, "r²SCAN-D4": 90.3, "CCSD(T)": 88.0, "range": "7.9 kJ/mol, 9% of their mean size", "signs": "agree"}, "of_which_zero_point_kJ_mol": 6.3, "entropy_at_298_K_J_mol_K": -136.6, "parting": ["Ta–Cl 2.51 Å, order 0.62", "Ge–H 1.82 Å, order 0.34"], "forming": ["Ta–H 1.83 Å, order 0.54", "Ge–Cl 2.46 Å, order 0.50"], "other_bonds_between_the_two": ["Ta–Ge 3.29 Å, order 0.17"], "charge_on_the_first_reactants_atoms_e": -0.1, "structure_Å": "Ta 0.00 0.00 0.00; Cl 1.72 0.20 -1.47; Cl 0.47 1.48 1.68; Cl -1.38 1.31 -1.30; Cl -2.06 -0.57 1.33; Cl 0.93 -1.91 0.93; Ge -2.23 -2.41 -0.30; H -1.23 -3.44 -0.88; H -2.95 -3.12 0.85; H -0.93 -1.28 -0.91; H -3.20 -1.80 -1.31"}], "lowest_complexes_found": [{"what": "the products' complex", "enthalpy_over_the_free_reactants_at_298_K_kJ_mol": {"ωB97M-V": 27.4, "PW6B95-D3(BJ)": 32.9, "PBE0-D3(BJ)": 33.7, "r²SCAN-D4": 44.2, "range": "16.8 kJ/mol, 49% of their mean size", "signs": "agree"}, "entropy_at_298_K_J_mol_K": -126.0, "parting": ["Ta–Cl 2.75 Å, order 0.34", "Ge–H 2.59 Å, order 0.04"], "forming": ["Ta–H 1.75 Å, order 0.90", "Ge–Cl 2.20 Å, order 0.84"], "charge_on_the_first_reactants_atoms_e": -0.13}]}], "rates": {"°C": [100, 200, 300, 400], "log10_rate_constant_cm3_per_molecule_and_s": {"ωB97M-V": [-25.7, -23.0, -21.2, -19.9], "PW6B95-D3(BJ)": [-25.2, -22.6, -20.9, -19.6], "PBE0-D3(BJ)": [-25.1, -22.5, -20.8, -19.6], "r²SCAN-D4": [-26.2, -23.4, -21.5, -20.2], "CCSD(T)": [-25.9, -23.2, -21.3, -20.0], "range": [1.1, 0.9, 0.7, 0.6]}, "ωB97M-V_log10_chance_per_collision": [-16.2, -13.5, -11.8, -10.5], "ωB97M-V_limited_at_300_°C_by": "a saddle", "ωB97M-V_tunnelling_factor_at_the_highest_saddle": [1.0, 1.0, 1.0, 1.0]}, "run_times": ["search over shapes, conformers and spins, with the learned potential OrbMol-v2, 4 runs (5 to 6 atoms): 10 to 27 s each on 4 vCPUs (AMD EPYC, Intel Xeon).", "ωB97X-D3(BJ) relaxations and vibrations, and single points in four functionals, in PySCF, 2 runs (6 atoms): 256 to 623 s each on 8 vCPUs (AMD EPYC, Intel Xeon).", "ωB97X-D3(BJ) relaxations and vibrations, and single points in four functionals, in PySCF, 2 runs (5 atoms): 24 to 82 s each on 4 vCPUs (AMD EPYC).", "search for a reaction's path, with the learned potential OrbMol-v2, 2 runs (11 atoms): 224 to 373 s each on 16 vCPUs (AMD EPYC).", "ωB97X-D3(BJ) saddle search and vibrations, and single points in four functionals, in PySCF (11 atoms): 2,571 s on 16 vCPUs (AMD EPYC).", "ωB97X-D3(BJ) relaxation of a complex, its vibrations, and single points in four functionals, in PySCF (11 atoms): 1,704 s on 16 vCPUs (AMD EPYC).", "CCSD(T) in a triple-zeta basis, and MP2 in that and a quadruple-zeta one, in PySCF (11 atoms): 3,286 s on 32 vCPUs (AMD EPYC).", "CCSD(T) in a triple-zeta basis, and MP2 in that and a quadruple-zeta one, in PySCF (6 atoms): 460 s on 16 vCPUs (AMD EPYC).", "CCSD(T) in a triple-zeta basis, and MP2 in that and a quadruple-zeta one, in PySCF, 2 runs (5 atoms): 41 to 44 s each on 4 vCPUs (AMD EPYC).", "CCSD(T) in a triple-zeta basis, and MP2 in that and a quadruple-zeta one, in PySCF (6 atoms): 535 s on 8 vCPUs (AMD EPYC)."]}